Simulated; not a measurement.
{"reaction": "Rh(EtCp)(CO)2 + CH3 → Rh(cyclo[C(CH2CH2)CHCHCHCH])(CO)2 + CH4", "what": "Abstraction in the gas: CH3 takes H from C.", "abbreviations": {"EtCp": "ethylcyclopentadienyl, C7H9"}, "about": "One reaction of two uncharged molecules in the gas. The first is a precursor for atomic layer or chemical vapour deposition, a fragment of one or the product of its earlier exchanges, and the other a co-reactant, etchant, by-product or radical that it may meet. Such reactions run where doses overlap, and are only analogues of those on a surface. The reaction was listed by rule, so the same pair may react faster in another way, and its molecules may never have been made. Each is taken as a monomer, though some, such as BH3 and many of Al's, dimerise. Formulas show which atoms are joined, and no multiple bonds.", "method": {"program": "PySCF 2.15.1, in Gaussian basis sets with density fitting. Elements beyond Kr have scalar-relativistic core potentials, and lighter ones no relativity.", "search": "The learned potential OrbMol-v2 searched each molecule's shapes, conformers and spins. It sought the path from random guesses with the bonds half made, and by drawing the free molecules together, and followed each saddle down on both sides. Isomers of one complex are taken to interconvert freely.", "structures": "The lowest few forms of each molecule and the lowest path's saddles were relaxed in ωB97X-D3(BJ), in def2-TZVP with def2-SVP on C and H. So were that path's intermediates, and the reactants' complex and the deepest one where the potential binds them by over 34 kJ/mol, in one whole spin. That functional also gave the harmonic vibrations (by finite differences), the dipoles, the Mayer bond orders and the Hirshfeld charges, whose free atoms are spherical, spin-restricted Hartree–Fock ones.", "energies": "Single points on those structures in def2-TZVPD, with no counterpoise correction. ωB97M-V is the main method, and each molecule has the spin that is lowest in it. Open shells are unrestricted, and so is a singlet saddle, pair's complex or molecule with a partly filled d shell, where ωB97X-D3(BJ) finds that lower. Those states were tested for stability only in that functional, from which the others start. The d⁰ molecules of Cr, Ru and Os were tested too, unless a doubt says otherwise, but are taken as open shells only where all four functionals prefer that by 8 kJ/mol or more, since exact exchange favours it. Other singlet molecules are restricted and untested. r²SCAN has no exact exchange, and usually puts barriers too low. Spin–orbit coupling is left out, but for the levels of free O, OH and halogen atoms, which are from separate first-order PBE0 runs in our DFT code.", "thermal_terms": "Ideal gases at 1 bar, of rigid rotors with unscaled harmonic vibrations, each in one conformer. The entropy of modes under about 100 cm⁻¹ is damped by Grimme's formula. All the methods share these terms.", "rates": "Transition-state theory from the free reactants over each saddle, with Eckart's tunnelling. That is in series with their meeting, as hard spheres 5 Å across, and with the products' parting, by detailed balance with such a meeting (or for a single product, with its falling apart at kT/h). They're forward rates, in the limit of high pressure, with any complex in a steady state. An error of 10 kJ/mol changes one eightfold at 300 °C. The shared entropies' error can be tenfold too, and isn't in the spread."}, "known_errors": ["Against measurements on small molecules, ωB97M-V missed three of our five marks. Its reaction enthalpies are off by 7 kJ/mol on average (8%) in 27 cases with no transition metal, which passed, and by 20 (24%) in 14 with one, which missed. Its 16 rates of abstraction are off threefold on average, which passed. Its 12 other rates are off twentyfold, and their changes between like cases by 106%, which missed. The worst are its only two of transition metals: Ti(NMe2)4 with NH3 is ten million times too slow, for no known reason, and Fe(CO)4 with H2, which changes spin, 20,000 times too fast. Its 20 activation energies are off by 7 kJ/mol (42%), which missed. In that order CCSD(T), which lacks that Ti case, is off by 6%, 16%, elevenfold, eightfold and 21%. Four more cases have no calculated rate. Nearly all the rates are of silanes and germanes, and none is of Mo, W, Ru, Rh or Ir, nor of an exchange between centres, a silylation, an addition to an oxo or a transfer of O.", "In 47 random cases with a rate, most of them small, a separate search from other random starts gave one over ten times higher in 1 (2%), by 300,000 times, and over ten times lower in 2.", "DFT refines only the potential's lowest saddle for a stage, unless that fails. "], "molecules": {"Rh(EtCp)(CO)2": {"spin": "singlet", "reacting_bonds": ["C–H 1.10 Å, order 0.97"], "charges_e": ["Rh +0.21", "C -0.12"], "dipole_D": 2.66, "symmetry_number": 1}, "CH3": {"spin": "doublet", "dipole_D": 0.0, "symmetry_number": 6}, "Rh(cyclo[C(CH2CH2)CHCHCHCH])(CO)2": {"spin": "doublet", "charges_e": ["Rh +0.21"], "dipole_D": 2.63, "symmetry_number": 1}, "CH4": {"spin": "singlet", "reacting_bonds": ["C–H 1.10 Å, order 1.00"], "dipole_D": 0.0, "symmetry_number": 12}}, "reaction_enthalpy_at_298_K_kJ_mol": {"ωB97M-V": -15.6, "PW6B95-D3(BJ)": -18.6, "PBE0-D3(BJ)": -17.3, "r²SCAN-D4": -17.4, "range": "3.0 kJ/mol, 17% of their mean size", "signs": "agree"}, "of_which_zero_point_kJ_mol": -0.2, "reaction_entropy_at_298_K_J_mol_K": 0.6, "ωB97M-V_reaction_free_energy_at_1_bar_kJ_mol": {"100 °C": -15.8, "200 °C": -16.0, "300 °C": -16.1, "400 °C": -16.3}, "paths": [{"whole_spin": "doublet", "tries": 224, "path": "The lowest found. A lower one may exist.", "stages": [{"saddle_between": "the reactants' complex and the products' complex, by descents on the potential, whose saddle is like this one", "imaginary_mode_cm-1": "1848i", "enthalpy_over_the_free_reactants_at_298_K_kJ_mol": {"ωB97M-V": 53.7, "PW6B95-D3(BJ)": 43.9, "PBE0-D3(BJ)": 39.0, "r²SCAN-D4": 39.5, "range": "14.7 kJ/mol, 33% of their mean size", "signs": "agree"}, "of_which_zero_point_kJ_mol": -3.2, "entropy_at_298_K_J_mol_K": -143.6, "parting": ["C–H 1.33 Å, order 0.52"], "forming": ["C–H 1.36 Å, order 0.55"], "charge_on_the_first_reactants_atoms_e": 0.03, "spin_on_them": 0.51, "structure_Å": "Rh 0.00 0.00 0.00; C -2.46 -0.23 -3.27; H -2.80 0.81 -3.36; H -2.86 -0.84 -4.09; H -1.16 -0.19 -3.53; C -2.69 -0.85 -1.91; H -2.26 -1.87 -1.88; H -3.77 -0.99 -1.74; C -2.15 -0.06 -0.74; C -1.75 1.30 -0.73; H -1.68 1.96 -1.59; C -1.36 1.62 0.62; H -1.01 2.59 0.96; C -1.67 0.51 1.47; H -1.55 0.46 2.55; C -2.10 -0.54 0.63; H -2.39 -1.55 0.94; C 0.77 -1.57 -0.64; O 1.21 -2.55 -1.05; C 1.68 0.78 0.24; O 2.70 1.26 0.39; C 0.17 -0.17 -3.85; H 0.20 0.16 -4.90; H 0.62 0.54 -3.15; H 0.51 -1.20 -3.71"}], "lowest_complexes_found": [{"what": "the reactants' complex", "enthalpy_over_the_free_reactants_at_298_K_kJ_mol": {"ωB97M-V": -3.2, "PW6B95-D3(BJ)": -3.2, "PBE0-D3(BJ)": -4.0, "r²SCAN-D4": -2.9, "range": "1.1 kJ/mol, of values near zero", "signs": "agree"}, "entropy_at_298_K_J_mol_K": -93.9, "parting": ["C–H 1.10 Å, order 0.97"], "forming": ["C–H 2.89 Å, order 0.02"], "charge_on_the_first_reactants_atoms_e": 0.01, "spin_on_them": 0.02}]}], "rates": {"°C": [100, 200, 300, 400], "log10_rate_constant_cm3_per_molecule_and_s": {"ωB97M-V": [-20.3, -19.1, -18.2, -17.5], "PW6B95-D3(BJ)": [-19.0, -18.0, -17.3, -16.7], "PBE0-D3(BJ)": [-18.3, -17.5, -16.8, -16.3], "r²SCAN-D4": [-18.4, -17.6, -16.9, -16.4], "range": [2.0, 1.6, 1.4, 1.2]}, "ωB97M-V_log10_chance_per_collision": [-11.1, -9.9, -9.0, -8.4], "ωB97M-V_limited_at_300_°C_by": "a saddle", "ωB97M-V_tunnelling_factor_at_the_highest_saddle": [15.0, 4.7, 2.7, 2.1]}, "run_times": ["search over shapes, conformers and spins, with the learned potential OrbMol-v2, 4 runs (4 to 21 atoms): 9 to 160 s each on 4 vCPUs (AMD EPYC, Intel Xeon).", "ωB97X-D3(BJ) relaxations and vibrations, and single points in four functionals, in PySCF (21 atoms): 4,668 s on 8 vCPUs (AMD EPYC).", "ωB97X-D3(BJ) relaxations and vibrations, and single points in four functionals, in PySCF, 2 runs (4 to 5 atoms): 15 to 17 s each on 4 vCPUs (AMD EPYC).", "ωB97X-D3(BJ) relaxations and vibrations, and single points in four functionals, in PySCF (20 atoms): 4,355 s on 16 vCPUs (AMD EPYC).", "search for a reaction's path, with the learned potential OrbMol-v2, 2 runs (25 atoms): 805 to 1,258 s each on 16 vCPUs (AMD EPYC).", "ωB97X-D3(BJ) saddle search and vibrations, and single points in four functionals, in PySCF (25 atoms): 3,388 s on 16 vCPUs (AMD EPYC).", "ωB97X-D3(BJ) relaxation of a complex, its vibrations, and single points in four functionals, in PySCF (25 atoms): 5,599 s on 16 vCPUs (AMD EPYC)."]}